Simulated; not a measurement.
{"title": "Ordered monolayers of R–COOH (R = octyl) on bare Ti(0001)", "method": "Plane-wave PAW DFT in VASP 6.6.1, at 0 K with no vibrations. rev-vdW-DF2 relaxed the structures, and r²SCAN+rVV10, optB88-vdW and BEEF-vdW are single points on those. The three vdW-DFs use VASP's recommended PAW datasets at 500 eV, and r²SCAN+rVV10 harder ones at 600 eV. The single points have real-space projectors, a dipole correction and on a metal a finer mesh of k-points than the relaxations. Smearing is Gaussian, of 0.15 eV on a metal and otherwise 0.03, and energies are extrapolated to none. At each density, rigid molecules with extended chains were packed from random starts, the learned potential PET-MAD-S with D3 relaxed and varied the best of those, and DFT relaxed the lowest few. The free molecule is the lowest of up to four conformers, with its chain extended. A second search on the potential began from the lowest arrangements of the heads and their protons that it had found with ethyl tails.", "known_errors": "This kind of calculation missed our marks against measured monolayers, each of which was compared at its measured density, or else at the one with the lowest energy per molecule. For 33 layers the change of work function was off by 0.5 to 0.6 eV (69 to 87%, by the functional), mostly too negative, which is about as poor as guessing one value. Only 8 of those were measured from a clean face, and there rev-vdW-DF2 was off by 0.4 eV (56%). The tilts of 22 were off by 23° (109%), mostly too large. The thicknesses of 13 were off by 18%, and the densities of 18 by 19%, both mostly too small. The energies are unchecked. A second, harder search of 55 random layers found a packing over 0.1 eV lower for 3 of them, by up to 0.3 eV (16%). It moved their changes of work function, which depend strongly on the packing, by about 0.14 eV (12%) on average, and by up to 1.6 eV. Finer k-points moved 16 layers' energies by at most 0.02 eV (0.3% on average). The layer is a perfect crystal with at most three molecules in its cell, on a flat face. So small a cell can space the heads unevenly, which overstates a layer's crowding. A real layer has disordered chains, domains and pinholes, and may rebuild the face, as thiolates do on Cu, Ag and Au by binding adatoms. The search started from the stated form of the head, with acidic protons free to move, so another form may be lower. No barrier to forming the layer, or to its falling apart, was calculated. The energies leave out the entropy that a gas loses on binding, and any solvent, so they don't by themselves say which density forms. ", "face": {"name": "bare Ti(0001)", "made": "The slab was cut from the bulk crystal, with 4 atomic layers. The lowest 2 are held at the bulk's places. It keeps the lattice constants of r²SCAN+rVV10, and was relaxed again in each layer's own cell.", "caveat": "This slab's lowest state is magnetic in r²SCAN+rVV10, and more weakly so in RPBE, which wasn't checked against a measurement. The values here are with no spin."}, "molecule": {"formula": "C₉H₁₈O₂", "smiles": "OC(=O)CCCCCCCC", "R": "octyl"}, "equation": "R–COOH → RCOO* + ½ H₂", "notation": "* marks what is on the face, and a negative energy is downhill from the clean face and the gas. A tilt is from the face's normal, and the thickness runs from the clean face's highest atom to each molecule's highest, both other than H, and is averaged over the cell's molecules. The change of work function is that of the vacuum level over the face, against that under the slab.", "layers": [{"molecules_per_nm²": 5.39, "area_per_molecule_Å²": 18.6, "molecules_in_the_cell": 2, "k_points": "6×9", "energy_of_the_equation_per_molecule_eV": {"rev-vdW-DF2": -5.12, "r²SCAN+rVV10": -5.59, "optB88-vdW": -5.51, "BEEF-vdW": -4.26}, "energy_per_area_in_rev-vdW-DF2_eV_per_nm²": -27.6, "change_of_work_function_eV": {"rev-vdW-DF2": -1.41, "r²SCAN+rVV10": -1.65, "optB88-vdW": -1.34, "BEEF-vdW": -1.25}, "work_function_of_the_clean_slab_eV": {"rev-vdW-DF2": 4.56, "r²SCAN+rVV10": 4.62, "optB88-vdW": 4.58, "BEEF-vdW": 4.53}, "tilt_of_each_tail_degrees": [26, 32], "thickness_Å": 10.8, "gauche_bonds_within_the_cell's_tails": 0, "each_molecule's_bonds_to_the_face_Å": ["O–Ti 2.05, O–Ti 2.07, O–Ti 2.07, O–Ti 2.12, O–Ti 2.13, O–Ti 2.18, C–Ti 2.31, C–Ti 2.40, C–Ti 2.53", "O–Ti 2.02, O–Ti 2.05, O–Ti 2.06, O–Ti 2.10, O–Ti 2.18, C–Ti 2.29, C–Ti 2.32, O–Ti 2.43, C–Ti 2.51"], "packings_relaxed_with_the_potential": 236, "DFT's_other_packings_above_it_eV_per_molecule": [0.25, 0.29, 0.43], "doubts": ["Some of these results are doubtful; see the notes after them."], "notes_on_the_results": {"doubts": ["A carboxylate has bent over, and binds through its carbon too, with two single C–O bonds. Its dipole is unlike the upright form's.", "A run with spin in rev-vdW-DF2, on the relaxations' k-points, kept 2.9 μB a cell, which the values leave out."]}}, {"molecules_per_nm²": 4.49, "area_per_molecule_Å²": 22.3, "molecules_in_the_cell": 1, "k_points": "9×9", "energy_of_the_equation_per_molecule_eV": {"rev-vdW-DF2": -5.49, "r²SCAN+rVV10": -5.98, "optB88-vdW": -5.87, "BEEF-vdW": -4.79}, "energy_per_area_in_rev-vdW-DF2_eV_per_nm²": -24.7, "change_of_work_function_eV": {"rev-vdW-DF2": -1.45, "r²SCAN+rVV10": -1.7, "optB88-vdW": -1.38, "BEEF-vdW": -1.31}, "work_function_of_the_clean_slab_eV": {"rev-vdW-DF2": 4.58, "r²SCAN+rVV10": 4.62, "optB88-vdW": 4.58, "BEEF-vdW": 4.54}, "tilt_of_each_tail_degrees": [39], "thickness_Å": 9.8, "gauche_bonds_within_the_cell's_tails": 0, "each_molecule's_bonds_to_the_face_Å": ["O–Ti 2.06, O–Ti 2.06, O–Ti 2.08, O–Ti 2.11, O–Ti 2.19, O–Ti 2.26, C–Ti 2.31, C–Ti 2.33, C–Ti 2.52"], "packings_relaxed_with_the_potential": 219, "DFT's_other_packings_above_it_eV_per_molecule": [0.0, 0.05, 0.17], "doubts": ["Some of these results are doubtful; see the notes after them."], "notes_on_the_results": {"doubts": ["A carboxylate has bent over, and binds through its carbon too, with two single C–O bonds. Its dipole is unlike the upright form's.", "A run with spin in rev-vdW-DF2, on the relaxations' k-points, kept 2.1 μB a cell, which the values leave out."]}}, {"molecules_per_nm²": 3.85, "area_per_molecule_Å²": 26.0, "molecules_in_the_cell": 2, "k_points": "4×8", "energy_of_the_equation_per_molecule_eV": {"rev-vdW-DF2": -5.51, "r²SCAN+rVV10": -5.98, "optB88-vdW": -5.87, "BEEF-vdW": -4.88}, "energy_per_area_in_rev-vdW-DF2_eV_per_nm²": -21.2, "change_of_work_function_eV": {"rev-vdW-DF2": -1.52, "r²SCAN+rVV10": -1.78, "optB88-vdW": -1.46, "BEEF-vdW": -1.39}, "work_function_of_the_clean_slab_eV": {"rev-vdW-DF2": 4.59, "r²SCAN+rVV10": 4.62, "optB88-vdW": 4.58, "BEEF-vdW": 4.53}, "tilt_of_each_tail_degrees": [49, 43], "thickness_Å": 9.1, "gauche_bonds_within_the_cell's_tails": 0, "each_molecule's_bonds_to_the_face_Å": ["O–Ti 2.06, O–Ti 2.06, O–Ti 2.09, O–Ti 2.10, O–Ti 2.15, O–Ti 2.21, C–Ti 2.30, C–Ti 2.30, C–Ti 2.51", "O–Ti 2.06, O–Ti 2.08, O–Ti 2.09, O–Ti 2.10, O–Ti 2.17, O–Ti 2.18, C–Ti 2.34, C–Ti 2.36, C–Ti 2.54"], "packings_relaxed_with_the_potential": 240, "DFT's_other_packings_above_it_eV_per_molecule": [0.08, 0.24, 0.43], "doubts": ["Some of these results are doubtful; see the notes after them."], "notes_on_the_results": {"doubts": ["A carboxylate has bent over, and binds through its carbon too, with two single C–O bonds. Its dipole is unlike the upright form's.", "A run with spin in rev-vdW-DF2, on the relaxations' k-points, kept 3.9 μB a cell, which the values leave out."]}}], "between_the_densities": {"molecules_per_nm²_with_the_lowest_energy_per_molecule": {"rev-vdW-DF2": 3.85, "r²SCAN+rVV10": 3.85, "optB88-vdW": 4.49, "BEEF-vdW": 3.85}, "one_density_is_within_0.05_eV_of_the_lowest_in_every_method": true, "energy_of_each_added_molecule_eV": {"from 3.85 to 4.49 per nm²": {"rev-vdW-DF2": -5.4, "r²SCAN+rVV10": -6.0, "optB88-vdW": -5.9, "BEEF-vdW": -4.2}, "from 4.49 to 5.39 per nm²": {"rev-vdW-DF2": -3.2, "r²SCAN+rVV10": -3.7, "optB88-vdW": -3.7, "BEEF-vdW": -1.6}}, "note": "An added molecule's energy is a small difference between two layers, which magnifies their errors several times."}, "structure_of_one_layer": {"molecules_per_nm²": 4.49, "cell_Å": [[4.391, 2.535, 0.0], [-4.391, 2.535, 0.0], [0.0, 0.0, 42.0]], "atoms_Å": ["Ti 0.00 1.69 1.00 held", "Ti 1.46 0.85 3.31 held", "Ti -0.00 1.50 5.72", "Ti -2.91 3.32 8.00", "Ti 2.93 1.69 1.00 held", "Ti 0.00 3.38 3.31 held", "Ti -1.62 4.28 5.65", "Ti -0.01 3.39 7.66", "Ti -2.93 1.69 1.00 held", "Ti -1.46 0.85 3.31 held", "Ti 1.62 4.28 5.65", "Ti 2.91 3.32 8.02", "O -1.16 2.47 9.16", "C 0.03 1.72 9.54", "O 1.19 2.50 9.10", "C 0.13 1.45 11.02", "C -0.93 0.50 11.57", "C -0.56 0.03 12.98", "C -1.57 -0.93 13.61", "C -1.13 -1.44 14.98", "C -2.13 -2.39 15.64", "C -1.67 -2.90 17.01", "C -2.68 -3.86 17.65", "H 1.13 1.00 11.17", "H 0.13 2.41 11.57", "H -1.92 0.99 11.57", "H -1.02 -0.38 10.90", "H -0.43 0.90 13.64", "H 0.43 -0.47 12.94", "H -1.73 -1.79 12.94", "H -2.56 -0.43 13.70", "H -0.15 -1.95 14.88", "H -0.95 -0.58 15.65", "H -3.11 -1.89 15.74", "H -2.31 -3.26 14.97", "H -0.70 -3.41 16.90", "H -1.49 -2.04 17.67", "H -2.86 -4.74 17.02", "H -3.65 -3.36 17.81", "H -2.32 -4.22 18.63"]}, "run_times": ["rev-vdW-DF2 relaxation of a molecule in VASP, with the learned potential PET-MAD-S choosing the steps, 2 runs (29 atoms): 282 to 550 s each on 32 vCPUs (AMD EPYC, Intel Xeon).", "single points of a molecule in VASP, in rev-vdW-DF2, optB88-vdW, BEEF-vdW (29 atoms): 417 s on 32 vCPUs (AMD EPYC).", "single points of a molecule in VASP, in r²SCAN+rVV10 (29 atoms): 352 s on 32 vCPUs (AMD EPYC).", "rev-vdW-DF2 relaxation of a molecule in VASP, with the learned potential PET-MAD-S choosing the steps (2 atoms): 160 s on 8 vCPUs (AMD EPYC).", "single points of a molecule in VASP, in rev-vdW-DF2, optB88-vdW, BEEF-vdW (2 atoms): 206 s on 8 vCPUs (AMD EPYC).", "single points of a molecule in VASP, in r²SCAN+rVV10 (2 atoms): 183 s on 8 vCPUs (AMD EPYC).", "search over packings with the learned potential PET-MAD-S and D3, 12 runs (40 to 84 atoms): 158 to 732 s each on 32 vCPUs (AMD EPYC, Intel Xeon).", "rev-vdW-DF2 relaxation in VASP, with the learned potential PET-MAD-S choosing the steps, 8 runs (76 to 84 atoms): 1,844 to 8,801 s each on 32 vCPUs (AMD EPYC, Intel Xeon).", "rev-vdW-DF2 relaxation in VASP, with the learned potential PET-MAD-S choosing the steps, 10 runs (12 to 40 atoms): 1,025 to 2,919 s each on 16 vCPUs (AMD EPYC, Intel Xeon).", "single points in VASP, in rev-vdW-DF2, optB88-vdW, BEEF-vdW, 2 runs (76 to 84 atoms): 2,437 to 4,735 s each on 32 vCPUs (AMD EPYC).", "single points in VASP, in r²SCAN+rVV10, 6 runs (12 to 84 atoms): 4,766 to 14,058 s each on 32 vCPUs (AMD EPYC).", "single points in VASP, in rev-vdW-DF2, with spin, 2 runs (76 to 84 atoms): 1,462 to 1,517 s each on 32 vCPUs (AMD EPYC).", "single points in VASP, in rev-vdW-DF2, optB88-vdW, BEEF-vdW, 4 runs (12 to 40 atoms): 2,627 to 6,093 s each on 16 vCPUs (AMD EPYC).", "search over packings with the learned potential PET-MAD-S and D3, 6 runs (22 to 40 atoms): 115 to 328 s each on 16 vCPUs (AMD EPYC, Intel Xeon).", "single points in VASP, in rev-vdW-DF2, with spin (40 atoms): 1,821 s on 16 vCPUs (Intel Xeon)."]}